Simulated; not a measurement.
{"solid": "Ni12P5", "about": "A crystal that was tested as a rival to conductors in their atomic layer deposition. It may be unstable, or no solid at these temperatures. It was relaxed from a database's structure, with no shaking. No other forms were searched, so this needn't be the lowest or the usual one.", "method": "Plane-wave PAW DFT, with no Hubbard U or spin–orbit coupling. rev-vdW-DF2 made the structures, and the other functionals are single points on those. Each energy had a search for lower electronic states, and is extrapolated to no smearing. optB88-vdW is close kin to rev-vdW-DF2, so their agreement shows little, and RPBE has no dispersion, which leaves layered and molecular crystals strained or unbound. Every functional's thermal terms come from rev-vdW-DF2's harmonic phonons (by phonopy), at a fixed volume, with no electronic, magnetic or configurational entropy. Melting, sublimation and other changes of phase are ignored.", "lab_check": "This sort of solid hasn't been checked against measurements here.", "formation_in_eV_an_atom": {"from": "solid Ni and black phosphorus", "static_energy": {"rev-vdW-DF2": -0.476, "r²SCAN+rVV10": -0.494, "optB88-vdW": -0.427, "RPBE": -0.461}, "agreement_on_that": "The methods agree on the sign, and range over 0.07 eV an atom, or 14% of their mean.", "enthalpy_at_298_K": {"rev-vdW-DF2": -0.476, "r²SCAN+rVV10": -0.495, "optB88-vdW": -0.427, "RPBE": -0.461}, "free_energy_at_200_°C": {"rev-vdW-DF2": -0.491, "r²SCAN+rVV10": -0.51, "optB88-vdW": -0.442, "RPBE": -0.476}, "free_energy_at_300_°C": {"rev-vdW-DF2": -0.494, "r²SCAN+rVV10": -0.513, "optB88-vdW": -0.445, "RPBE": -0.479}, "free_energy_at_400_°C": {"rev-vdW-DF2": -0.498, "r²SCAN+rVV10": -0.516, "optB88-vdW": -0.448, "RPBE": -0.483}}, "in_rev-vdW-DF2": {"space_group": "I4/m (87)", "volume_in_Å³_an_atom": 11.0, "shortest_distances_in_Å": {"Ni–Ni": 2.515, "Ni–P": 2.212}, "structure": {"cell": {"a_Å": 6.587, "b_Å": 6.587, "c_Å": 6.587, "alpha": 98.472, "beta": 98.472, "gamma": 134.859}, "fractional_positions": "Ni 0.5706 0.6340 0.7020; Ni 0.9320 0.8686 0.2980; Ni 0.6340 0.9320 0.0634; Ni 0.6348 0.0606 0.6954; Ni 0.0606 0.3652 0.4258; Ni 0.9394 0.6348 0.5742; Ni 0.3652 0.9394 0.3046; Ni 0.8686 0.5706 0.9366; Ni 0.3660 0.0680 0.9366; Ni 0.0680 0.1314 0.7020; Ni 0.4294 0.3660 0.2980; Ni 0.1314 0.4294 0.0634; P 0.0000 0.0000 0.0000; P 0.1945 0.5865 0.7810; P 0.5865 0.8055 0.3919; P 0.4135 0.1945 0.6081; P 0.8055 0.4135 0.2190"}, "phonons": {"atoms_in_the_supercell": 51, "highest_in_cm⁻¹_with_no_LO–TO_splitting": 430, "zero_point_energy_in_eV_an_atom": 0.04, "entropy_at_298_K_in_J/K_a_mole_of_formula_units": 497.2}}, "doubts": ["Some of these results are doubtful; see the notes after them."], "notes_on_the_results": {"doubts": ["4.7% of its modes are imaginary, down to 67i cm⁻¹, so either this structure would distort or the supercell or its k-mesh is too small. They count as 50 cm⁻¹, which makes its entropy doubtful."]}, "run_times": ["rev-vdW-DF2 relaxation of a crystal (17 atoms): 11 s on 16 vCPUs (AMD EPYC).", "rev-vdW-DF2 single point, with a search for lower electronic states (17 atoms): 34 s on 16 vCPUs (AMD EPYC).", "r²SCAN+rVV10 single point, with a search for lower electronic states (17 atoms): 82 s on 16 vCPUs (AMD EPYC).", "optB88-vdW single point, with a search for lower electronic states (17 atoms): 29 s on 16 vCPUs (AMD EPYC).", "RPBE single point, with a search for lower electronic states (17 atoms): 29 s on 16 vCPUs (AMD EPYC).", "rev-vdW-DF2 forces for phonopy's finite displacements, in the DFT code (51 atoms): 195 s on 16 vCPUs (AMD EPYC)."]}